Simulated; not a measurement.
{"formula": "Sc2CoCu2", "space_group": "I4/mmm", "property": "Bader charges", "method": {"name": "r²SCAN, with Bader's analysis of the density", "program": "our DFT code", "known_error": "In our tests on over 100 crystals, our DFT code's and VASP's mean charges of an element differed by 0.01 e in the median, and by about 0.3 e at most, in perchlorates, where our DFT code's match a calculation with all the electrons."}, "notes": ["A Bader charge is not an oxidation state: in a salt it's usually smaller, and in an alloy it also counts how the atoms share the space.", "Our own script averages the atoms' charges, and gives any maximum of the density on a bond between two like atoms of a non-metal or metalloid to those atoms.", "Electrons between the atoms, as in an electride, count as an atom's unless the density has a maximum there.", "The remaining notes are on the crystal's structure and ground state.", "r²SCAN can give a metal moments that are too large, or that the real one lacks, and can choose the wrong order."], "caution": "The crystal's structure or ground state is in some doubt; see the notes after the results.", "structure": {"cell": {"a": 3.199, "c": 14.799}, "sites": [["Sc", "4e", 0, 0, 0.3974], ["Co", "2a", 0, 0, 0], ["Cu", "4e", 0, 0, 0.21]], "relaxed_in": "r²SCAN", "starting_structure": "a guess, made by putting other elements into another crystal's structure, and relaxing or resizing it with learned potentials"}, "values": {"mean_charges_e": {"Sc": 1.46, "Co": -1.54, "Cu": -0.69}, "mean_basin_volumes_Å3": {"Sc": 10.8, "Co": 20.9, "Cu": 16.5}}, "ground_state": {"method": "r²SCAN", "program": "our DFT code", "energy_above_hull_meV_per_atom": 0, "magnetic_order": "ferromagnetic", "kind_of_order_is_decided_in_this_method": false}, "notes_on_the_results": {"notes": ["The remaining notes are on the crystal's structure and ground state.", "The magnetic order is undecided, since the lowest states are too close to rank with confidence."]}, "run_times": {"this_property": ["Our DFT code, r²SCAN single point with Bader charges (5 atoms, 1,152 k-points, spin-polarised): 65 s on 4 vCPUs (AMD EPYC)."]}}